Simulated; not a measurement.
{"series": "Ordered monolayers: R = biphenyl-4-yl; bare NiAl(110); 3.46 molecules per nm²", "what_changes": "the head", "about": "These values are gathered from the members' own records, and the series may have further members that aren't given here. A pair of members is compared in the methods that have both. The methods disagree on it if two put it in opposite orders, each by more than any stated margin, and it's otherwise too close to tell if one is within that margin. Signs are counted likewise. A percentage is null where the mean size is within the margin. Agreement between methods doesn't show that they're right.", "quantities": [{"quantity": "the energy of the equation, per molecule, in eV", "methods_and_checks": ["Plane-wave PAW DFT in VASP 6.6.1, at 0 K with no vibrations. rev-vdW-DF2 relaxed the structures, and r²SCAN+rVV10, optB88-vdW and BEEF-vdW are single points on those. These calculations missed our marks against measured monolayers, as their changes of work function are off by 69 to 87%, mostly too negative, and their energies are unchecked. A second, harder search of 55 random layers found a packing over 0.1 eV lower for 3 of them, by up to 0.3 eV (16%). It moved their changes of work function, which depend strongly on the packing, by about 0.14 eV (12%) on average, and by up to 1.6 eV."], "members": [{"member": "R–COOH → RCOO* + ½ H₂", "rev-vdW-DF2": -2.09, "r²SCAN+rVV10": -2.11, "optB88-vdW": -2.47, "BEEF-vdW": -1.88}, {"member": "R–SH → RS* + ½ H₂", "rev-vdW-DF2": -1.75, "r²SCAN+rVV10": -1.89, "optB88-vdW": -1.92, "BEEF-vdW": -1.21}], "agreement": {"margin": 0.1, "all methods": {"on_each_member's_sign": {"agree": 2, "disagree": 0}, "on_each_pair's_order": {"agree": 1, "disagree": 0}}, "r²SCAN+rVV10 against rev-vdW-DF2": {"on_each_member's_sign": {"agree": 2, "disagree": 0}, "on_each_pair's_order": {"agree": 1, "disagree": 0}, "mean_difference": -0.08, "mean_absolute_difference_as_percent_of_the_mean_size": 4.2, "mean_absolute_difference_in_changes_between_members_as_percent_of_their_mean_size": 35.3}, "optB88-vdW against rev-vdW-DF2": {"on_each_member's_sign": {"agree": 2, "disagree": 0}, "on_each_pair's_order": {"agree": 1, "disagree": 0}, "mean_difference": -0.275, "mean_absolute_difference_as_percent_of_the_mean_size": 14.3, "mean_absolute_difference_in_changes_between_members_as_percent_of_their_mean_size": 61.8}, "BEEF-vdW against rev-vdW-DF2": {"on_each_member's_sign": {"agree": 2, "disagree": 0}, "on_each_pair's_order": {"agree": 1, "disagree": 0}, "mean_difference": 0.375, "mean_absolute_difference_as_percent_of_the_mean_size": 19.5, "mean_absolute_difference_in_changes_between_members_as_percent_of_their_mean_size": 97.1}}}, {"quantity": "the change of work function, in eV", "methods_and_checks": ["Plane-wave PAW DFT in VASP 6.6.1, at 0 K with no vibrations. rev-vdW-DF2 relaxed the structures, and r²SCAN+rVV10, optB88-vdW and BEEF-vdW are single points on those. These calculations missed our marks against measured monolayers, as their changes of work function are off by 69 to 87%, mostly too negative, and their energies are unchecked. A second, harder search of 55 random layers found a packing over 0.1 eV lower for 3 of them, by up to 0.3 eV (16%). It moved their changes of work function, which depend strongly on the packing, by about 0.14 eV (12%) on average, and by up to 1.6 eV."], "members": [{"member": "R–COOH → RCOO* + ½ H₂", "rev-vdW-DF2": -1.76, "r²SCAN+rVV10": -1.94, "optB88-vdW": -1.74, "BEEF-vdW": -1.69}, {"member": "R–SH → RS* + ½ H₂", "rev-vdW-DF2": -1.2, "r²SCAN+rVV10": -1.33, "optB88-vdW": -1.15, "BEEF-vdW": -1.1}], "agreement": {"margin": 0.3, "all methods": {"on_each_member's_sign": {"agree": 2, "disagree": 0}, "on_each_pair's_order": {"agree": 1, "disagree": 0}}, "r²SCAN+rVV10 against rev-vdW-DF2": {"on_each_member's_sign": {"agree": 2, "disagree": 0}, "on_each_pair's_order": {"agree": 1, "disagree": 0}, "mean_difference": -0.155, "mean_absolute_difference_as_percent_of_the_mean_size": 10.5, "mean_absolute_difference_in_changes_between_members_as_percent_of_their_mean_size": 8.9}, "optB88-vdW against rev-vdW-DF2": {"on_each_member's_sign": {"agree": 2, "disagree": 0}, "on_each_pair's_order": {"agree": 1, "disagree": 0}, "mean_difference": 0.035, "mean_absolute_difference_as_percent_of_the_mean_size": 2.4, "mean_absolute_difference_in_changes_between_members_as_percent_of_their_mean_size": 5.4}, "BEEF-vdW against rev-vdW-DF2": {"on_each_member's_sign": {"agree": 2, "disagree": 0}, "on_each_pair's_order": {"agree": 1, "disagree": 0}, "mean_difference": 0.085, "mean_absolute_difference_as_percent_of_the_mean_size": 5.7, "mean_absolute_difference_in_changes_between_members_as_percent_of_their_mean_size": 5.4}}}]}